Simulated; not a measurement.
{"material": "P6₃/mmc GaSe(0001) on P4₂/mnm MgF₂(110)", "family": "junctions of semiconductors and insulators", "design": {"substrate": "MgF2", "film": "GaSe P6_3/mmc", "fit": 1}, "method": "One abrupt interface between two stoichiometric slabs in vacuum, at 0 K, with the film strained to the substrate. Indices are on the axes of each space group's standard setting. Each crystal was relaxed beforehand in r²SCAN+rVV10 in VASP. The learned potential PET-MAD ranked its faces and endings, and with D3 chose the arrangement, and but for magnetic metals and some other magnets set the film's thinning and inner displacements and each slab's far face, which DFT holds as they are. r²SCAN+rVV10 in our DFT code (PAW, 480 eV, dipole correction) relaxed up to 6 Å on each side of the interface, and the same atoms of each slab alone, for up to three pairs of endings. The values are those of the pair with the highest work of separation less the cost of its two cuts, which is the potential's less what the bare slabs gain in DFT. Band edges are those of the unstrained bulk crystals in HSE06, plus any spin–orbit shift from r²SCAN in VASP, lined up by the atoms' potentials in each slab's middle, and followed to the interface along any field there.", "check_against_measurements": {"summary": "The valence offsets were compared with published measurements on 103 pairs, whatever face was measured, and the conduction offsets on 40, many of them derived from measured gaps. They were 0.91 and 0.93 eV off (root mean square). Half of the valence offsets were within 0.38 eV, but 19 missed by over 1 eV, and the worst by 3.9 eV. Sorted afterwards, those with a face that is said to be made neutral by a partly filled plane, or with a warning of a field, did no better than predicting no change, and those with a gap of over 6 eV were about 1.2 eV off. The work and the dipole are unchecked. About a fifth of the library was added after this comparison: most of its magnets, ordered alloys and semimetals, every crystal of over 24 atoms, and those with Pr, Nd or a noble gas.", "properties": {"valence offset": {"bar": "missed, with a mean error in a change of 0.92 eV, against a bar of 0.35 and 1.76 for predicting no change", "least_change_taken_as_resolved": "0.95 eV"}, "conduction offset": {"bar": "missed, with a mean error in a change of 0.70 eV, against a bar of 0.35 and 1.42 for predicting no change", "least_change_taken_as_resolved": "0.95 eV"}}}, "warnings": ["Nothing tests how far the two crystals would react in time, or whether this interface could be grown. Other faces, endings or oxygen contents can give very different values."], "substrate": {"formula": "MgF2", "space_group": "P4_2/mnm", "lattice_lengths_A": [4.586, 4.586, 3.027], "face": "(110)", "cells_in_the_ending": 1, "outer_planes_before_relaxing": "F, Mg₂F₂ at 1.3 Å, F at 2.6 Å", "on_the_relaxed_bare_face": "each element's outermost atom lies at a depth of 0.0 Å for F and 1.1 Å for Mg", "hse06_gap_eV": 9.63, "r2scan_rvv10_gap_without_spin_orbit_coupling_eV": 8.14, "spin_orbit_coupling_included": false, "bare_ionisation_energy_eV": 11.38, "bare_electron_affinity_eV": 1.75}, "film": {"formula": "GaSe", "space_group": "P6_3/mmc", "lattice_lengths_A": [3.757, 3.757, 16.024], "face": "(0001)", "cells_in_the_ending": 1, "outer_planes_before_relaxing": "Se, Ga at 1.2 Å", "on_the_relaxed_bare_face": "each element's outermost atom lies at a depth of 0.0 Å for Se and 1.2 Å for Ga", "note": "The lattice lengths are the unstrained crystal's, and the bare levels the strained film's.", "hse06_gap_eV": 1.79, "r2scan_rvv10_gap_without_spin_orbit_coupling_eV": 1.41, "spin_orbit_coupling_included": true, "bare_ionisation_energy_eV": 5.44, "bare_electron_affinity_eV": 3.65}, "fit": "8 cells of GaSe(0001) on 5 of MgF₂(110), with [1-100] along [1-10], in 98.2 Å² and 276 atoms; the film is strained by +0.7% and −0.3% in the plane and +0.2% along its normal", "values": {"valence_offset_eV": 5.84, "conduction_offset_eV": -1.99, "work_of_separation_J_per_m2": 0.24, "shortest_distance_across_A": 3.04, "interface_dipole_eV": -0.1, "alignment": "straddling (type I), with the lower conduction edge in GaSe and the higher valence edge in GaSe"}, "standard_errors": {}, "definitions": {"valence_offset_eV": "The film's valence edge less the substrate's.", "conduction_offset_eV": "The film's conduction edge less the substrate's.", "work_of_separation_J_per_m2": "The energy to part the interface into two relaxed slabs, with the film still strained.", "shortest_distance_across_A": "The shortest distance between an atom of the substrate and one of the film.", "interface_dipole_eV": "How far joining raises the film's levels against the substrate's, from where a common vacuum level puts them."}, "search": ["the learned potential PET-MAD, with D3's dispersion, relaxed 32 placings, and has a work of separation of 0.27 J/m² for this one", "MgF₂ ends, before relaxing and in one cell of its face, in F, Mg₂F₂ at 1.3 Å, F at 2.6 Å", "GaSe ends, before relaxing and in one cell of its face, in Se, Ga at 1.2 Å"], "other_endings": [], "bonding": "shortest distance across 3.04 Å (Se–F, the film's atom first); contacts within 1.17 times their covalent radii and 0.7 Å of both atoms' shortest: none", "structure": {"cell_A": [[0.0, 6.486, 0.0], [-15.133, 0.0, 0.0], [0.0, 0.0, 56.0]], "symbols": "F Mg Mg F F F F Mg Mg F F F F Mg Mg F F F F Mg Mg F F F F Mg Mg F F F F Mg Mg F F F F Mg Mg F F F F Mg Mg F F F F Mg Mg F F F F Mg Mg F F F F Mg Mg F F F F Mg Mg F F F F Mg Mg F F F F Mg Mg F F F F Mg Mg F F F F Mg Mg F F F F Mg Mg F F F F Mg Mg F F F F Mg Mg F F F F Mg Mg F F F F Mg Mg F F F F Mg Mg F F F F Mg Mg F F F F Mg Mg F F F F Mg Mg F F F F Mg Mg F F F F Mg Mg F F F F Mg Mg F F F F Mg Mg F F F F Mg Mg F F F Se Ga Ga Se Se Ga Ga Se Se Ga Ga Se Se Ga Ga Se Se Ga Ga Se Se Ga Ga Se Se Ga Ga Se Se Ga Ga Se Se Ga Ga Se Se Ga Ga Se Se Ga Ga Se Se Ga Ga Se Se Ga Ga Se Se Ga Ga Se Se Ga Ga Se Se Ga Ga Se Se Ga Ga Se Se Ga Ga Se Se Ga Ga Se Se Ga Ga Se Se Ga Ga Se Se Ga Ga Se Se Ga Ga Se Se Ga Ga Se", "substrate_atoms": 180, "positions_from_the_learned_potential_A": [[-12.11, 0.01, 6.92], [-12.1, 3.24, 8.33], [-10.6, 0.0, 8.07], [-10.59, 2.02, 8.12], [-10.59, 4.47, 8.11], [-12.11, 6.48, 9.48], [-12.11, 3.25, 10.24], [-12.11, 0.0, 11.45], [-10.59, 3.24, 11.53], [-10.59, 5.2, 11.49], [-10.59, 1.29, 11.49], [-12.11, 3.24, 12.78], [-12.11, 0.0, 13.47], [-12.11, 3.24, 14.75], [-10.59, 0.0, 14.75], [-10.59, 1.96, 14.75], [-10.59, 4.52, 14.75], [-12.11, 0.0, 16.03], [-12.11, 3.24, 16.71], [-12.11, 0.0, 17.99], [-10.59, 3.24, 17.99], [-10.59, 5.21, 17.99], [-10.59, 1.28, 17.99], [-12.11, 3.24, 19.27], [-12.11, 0.0, 19.95], [-12.11, 3.24, 21.26], [-10.59, 0.0, 21.2], [-10.59, 1.96, 21.26], [-10.6, 4.53, 21.26], [-12.11, 0.02, 22.51], [-12.11, 3.23, 23.24], [-12.11, 0.01, 24.42], [-10.6, 3.25, 24.62], [-10.59, 5.26, 24.63], [-10.6, 1.23, 24.62], [-12.11, 3.3, 25.78], [-9.08, 0.01, 6.92], [-9.08, 3.24, 8.33], [-7.57, 0.0, 8.07], [-7.56, 2.02, 8.12], [-7.56, 4.47, 8.11], [-9.08, 6.48, 9.48], [-9.08, 3.25, 10.24], [-9.08, 0.0, 11.45], [-7.57, 3.24, 11.53], [-7.57, 5.2, 11.49], [-7.57, 1.29, 11.49], [-9.08, 3.24, 12.78], [-9.08, 0.0, 13.47], [-9.08, 3.24, 14.75], [-7.57, 0.0, 14.75], [-7.57, 1.96, 14.75], [-7.57, 4.52, 14.75], [-9.08, 0.0, 16.03], [-9.08, 3.24, 16.71], [-9.08, 0.0, 17.99], [-7.57, 3.24, 17.99], [-7.57, 5.21, 17.99], [-7.57, 1.28, 17.99], [-9.08, 3.24, 19.27], [-9.08, 0.0, 19.95], [-9.08, 3.25, 21.26], [-7.57, 0.0, 21.2], [-7.57, 1.96, 21.27], [-7.57, 4.53, 21.25], [-9.08, 6.47, 22.51], [-9.08, 3.26, 23.25], [-9.08, 6.48, 24.42], [-7.57, 3.23, 24.63], [-7.57, 5.25, 24.68], [-7.57, 1.22, 24.59], [-9.09, 3.18, 25.79], [-6.06, 0.01, 6.92], [-6.05, 3.24, 8.33], [-4.54, 0.0, 8.07], [-4.54, 2.02, 8.12], [-4.54, 4.47, 8.11], [-6.06, 6.48, 9.48], [-6.05, 3.25, 10.24], [-6.05, 0.0, 11.45], [-4.54, 3.24, 11.53], [-4.54, 5.2, 11.49], [-4.54, 1.29, 11.49], [-6.05, 3.24, 12.78], [-6.05, 0.0, 13.47], [-6.05, 3.24, 14.75], [-4.54, 0.0, 14.75], [-4.54, 1.96, 14.75], [-4.54, 4.52, 14.75], [-6.05, 0.0, 16.03], [-6.05, 3.24, 16.71], [-6.05, 0.0, 17.99], [-4.54, 3.24, 17.99], [-4.54, 5.21, 17.99], [-4.54, 1.28, 17.99], [-6.05, 3.24, 19.27], [-6.05, 0.0, 19.95], [-6.05, 3.25, 21.26], [-4.54, 0.0, 21.2], [-4.54, 1.96, 21.26], [-4.54, 4.53, 21.26], [-6.05, 6.47, 22.51], [-6.06, 3.27, 23.25], [-6.05, 6.48, 24.42], [-4.54, 3.24, 24.62], [-4.54, 5.25, 24.65], [-4.54, 1.22, 24.61], [-6.05, 3.16, 25.79], [-3.03, 0.01, 6.92], [-3.02, 3.24, 8.33], [-1.52, 0.0, 8.07], [-1.51, 2.02, 8.12], [-1.51, 4.47, 8.11], [-3.03, 6.48, 9.48], [-3.03, 3.25, 10.24], [-3.03, 0.0, 11.45], [-1.51, 3.24, 11.53], [-1.51, 5.2, 11.49], [-1.51, 1.29, 11.49], [-3.03, 3.24, 12.78], [-3.03, 0.0, 13.47], [-3.03, 3.24, 14.75], [-1.51, 0.0, 14.75], [-1.51, 1.96, 14.75], [-1.51, 4.52, 14.75], [-3.03, 0.0, 16.03], [-3.03, 3.24, 16.71], [-3.03, 0.0, 17.99], [-1.51, 3.24, 17.99], [-1.51, 5.21, 17.99], [-1.51, 1.28, 17.99], [-3.03, 3.24, 19.27], [-3.03, 0.0, 19.95], [-3.03, 3.24, 21.26], [-1.51, 0.0, 21.2], [-1.52, 1.96, 21.25], [-1.51, 4.53, 21.27], [-3.03, 0.01, 22.51], [-3.03, 3.24, 23.24], [-3.03, 0.0, 24.42], [-1.51, 3.26, 24.62], [-1.51, 5.27, 24.58], [-1.51, 1.24, 24.67], [-3.02, 3.26, 25.78], [-0.0, 0.01, 6.92], [-15.13, 3.24, 8.33], [-13.62, 0.0, 8.07], [-13.62, 2.02, 8.12], [-13.62, 4.47, 8.11], [-0.0, 6.48, 9.48], [-0.0, 3.25, 10.24], [-15.13, 0.0, 11.45], [-13.62, 3.24, 11.53], [-13.62, 5.2, 11.49], [-13.62, 1.29, 11.49], [0.0, 3.24, 12.78], [0.0, 0.0, 13.47], [0.0, 3.24, 14.75], [-13.62, 0.0, 14.75], [-13.62, 1.96, 14.75], [-13.62, 4.52, 14.75], [0.0, 0.0, 16.03], [0.0, 3.24, 16.71], [0.0, 0.0, 17.99], [-13.62, 3.24, 17.99], [-13.62, 5.21, 17.99], [-13.62, 1.28, 17.99], [0.0, 3.24, 19.27], [0.0, 0.0, 19.95], [-0.0, 3.24, 21.26], [-13.62, 0.0, 21.2], [-13.62, 1.96, 21.25], [-13.62, 4.53, 21.26], [-0.0, 0.02, 22.51], [-15.13, 3.21, 23.24], [-15.13, 0.01, 24.41], [-13.62, 3.26, 24.62], [-13.62, 5.27, 24.57], [-13.62, 1.24, 24.69], [-0.0, 3.36, 25.78], [-5.8, 4.9, 49.08], [-7.69, 3.83, 47.92], [-7.69, 3.83, 45.48], [-5.8, 4.9, 44.32], [-7.7, 3.83, 41.04], [-5.8, 4.91, 39.88], [-5.8, 4.9, 37.45], [-7.69, 3.83, 36.29], [-5.8, 4.9, 33.02], [-7.69, 3.83, 31.84], [-7.7, 3.83, 29.39], [-5.81, 4.93, 28.27], [-9.58, 4.9, 49.08], [-11.48, 3.83, 47.92], [-11.47, 3.83, 45.48], [-9.58, 4.9, 44.32], [-11.48, 3.83, 41.04], [-9.59, 4.91, 39.88], [-9.59, 4.9, 37.45], [-11.48, 3.83, 36.29], [-9.59, 4.9, 33.02], [-11.48, 3.83, 31.84], [-11.49, 3.83, 29.39], [-9.59, 4.93, 28.27], [-7.69, 1.66, 49.08], [-9.59, 0.58, 47.92], [-9.58, 0.58, 45.48], [-7.69, 1.66, 44.32], [-9.59, 0.59, 41.04], [-7.7, 1.66, 39.88], [-7.69, 1.66, 37.45], [-9.59, 0.59, 36.29], [-7.7, 1.66, 33.02], [-9.58, 0.58, 31.87], [-9.58, 0.59, 29.44], [-7.69, 1.65, 28.28], [-13.37, 4.9, 49.08], [-0.13, 3.83, 47.92], [-0.12, 3.83, 45.48], [-13.37, 4.9, 44.32], [-0.13, 3.83, 41.04], [-13.37, 4.91, 39.88], [-13.37, 4.9, 37.45], [-0.13, 3.83, 36.29], [-13.37, 4.9, 33.02], [-0.13, 3.83, 31.84], [-0.13, 3.83, 29.39], [-13.37, 4.92, 28.25], [-11.48, 1.66, 49.08], [-13.37, 0.58, 47.92], [-13.37, 0.58, 45.48], [-11.48, 1.66, 44.32], [-13.37, 0.59, 41.04], [-11.48, 1.66, 39.88], [-11.48, 1.66, 37.45], [-13.37, 0.59, 36.29], [-11.48, 1.66, 33.02], [-13.37, 0.58, 31.87], [-13.37, 0.57, 29.44], [-11.47, 1.64, 28.29], [-2.02, 4.9, 49.08], [-3.91, 3.83, 47.92], [-3.91, 3.83, 45.48], [-2.02, 4.9, 44.32], [-3.91, 3.83, 41.04], [-2.02, 4.91, 39.88], [-2.02, 4.9, 37.45], [-3.91, 3.83, 36.29], [-2.02, 4.9, 33.02], [-3.91, 3.83, 31.84], [-3.91, 3.83, 29.39], [-2.02, 4.92, 28.26], [-0.13, 1.66, 49.08], [-2.02, 0.58, 47.92], [-2.02, 0.58, 45.48], [-0.13, 1.66, 44.32], [-2.02, 0.59, 41.04], [-0.13, 1.66, 39.88], [-0.13, 1.66, 37.45], [-2.02, 0.59, 36.29], [-0.13, 1.66, 33.02], [-2.02, 0.58, 31.87], [-2.02, 0.58, 29.44], [-0.13, 1.64, 28.29], [-3.91, 1.66, 49.08], [-5.8, 0.58, 47.92], [-5.8, 0.58, 45.48], [-3.91, 1.66, 44.32], [-5.8, 0.59, 41.04], [-3.91, 1.66, 39.88], [-3.91, 1.66, 37.45], [-5.8, 0.59, 36.29], [-3.91, 1.66, 33.02], [-5.8, 0.59, 31.87], [-5.81, 0.59, 29.44], [-3.92, 1.65, 28.29]], "relaxed_positions_A": [[-12.11, 0.01, 6.92], [-12.1, 3.24, 8.33], [-10.6, 0.0, 8.07], [-10.59, 2.02, 8.12], [-10.59, 4.47, 8.11], [-12.11, 6.48, 9.48], [-12.11, 3.25, 10.24], [-12.11, 0.0, 11.45], [-10.59, 3.24, 11.53], [-10.59, 5.2, 11.49], [-10.59, 1.29, 11.49], [-12.11, 3.24, 12.78], [-12.11, 0.0, 13.47], [-12.11, 3.24, 14.75], [-10.59, 0.0, 14.75], [-10.59, 1.96, 14.75], [-10.59, 4.52, 14.75], [-12.11, 0.0, 16.03], [-12.11, 3.24, 16.71], [-12.11, 0.0, 17.99], [-10.59, 3.24, 17.99], [-10.59, 5.21, 17.99], [-10.59, 1.28, 17.99], [-12.11, 3.24, 19.27], [-12.11, 0.0, 19.95], [-12.11, 3.24, 21.28], [-10.59, 0.0, 21.22], [-10.59, 1.96, 21.24], [-10.6, 4.53, 21.25], [-12.11, 0.02, 22.51], [-12.11, 3.22, 23.24], [-12.11, 0.01, 24.44], [-10.59, 3.24, 24.64], [-10.59, 5.26, 24.61], [-10.6, 1.23, 24.61], [-12.11, 3.31, 25.78], [-9.08, 0.01, 6.92], [-9.08, 3.24, 8.33], [-7.57, 0.0, 8.07], [-7.56, 2.02, 8.12], [-7.56, 4.47, 8.11], [-9.08, 6.48, 9.48], [-9.08, 3.25, 10.24], [-9.08, 0.0, 11.45], [-7.57, 3.24, 11.53], [-7.57, 5.2, 11.49], [-7.57, 1.29, 11.49], [-9.08, 3.24, 12.78], [-9.08, 0.0, 13.47], [-9.08, 3.24, 14.75], [-7.57, 0.0, 14.75], [-7.57, 1.96, 14.75], [-7.57, 4.52, 14.75], [-9.08, 0.0, 16.03], [-9.08, 3.24, 16.71], [-9.08, 0.0, 17.99], [-7.57, 3.24, 17.99], [-7.57, 5.21, 17.99], [-7.57, 1.28, 17.99], [-9.08, 3.24, 19.27], [-9.08, 0.0, 19.95], [-9.08, 3.25, 21.28], [-7.57, 0.0, 21.22], [-7.57, 1.96, 21.25], [-7.57, 4.53, 21.24], [-9.08, 6.47, 22.52], [-9.08, 3.26, 23.24], [-9.08, 6.48, 24.44], [-7.57, 3.22, 24.65], [-7.57, 5.24, 24.66], [-7.57, 1.22, 24.56], [-9.08, 3.18, 25.79], [-6.06, 0.01, 6.92], [-6.05, 3.24, 8.33], [-4.54, 0.0, 8.07], [-4.54, 2.02, 8.12], [-4.54, 4.47, 8.11], [-6.06, 6.48, 9.48], [-6.05, 3.25, 10.24], [-6.05, 0.0, 11.45], [-4.54, 3.24, 11.53], [-4.54, 5.2, 11.49], [-4.54, 1.29, 11.49], [-6.05, 3.24, 12.78], [-6.05, 0.0, 13.47], [-6.05, 3.24, 14.75], [-4.54, 0.0, 14.75], [-4.54, 1.96, 14.75], [-4.54, 4.52, 14.75], [-6.05, 0.0, 16.03], [-6.05, 3.24, 16.71], [-6.05, 0.0, 17.99], [-4.54, 3.24, 17.99], [-4.54, 5.21, 17.99], [-4.54, 1.28, 17.99], [-6.05, 3.24, 19.27], [-6.05, 0.0, 19.95], [-6.05, 3.25, 21.28], [-4.54, 0.0, 21.22], [-4.54, 1.96, 21.25], [-4.54, 4.53, 21.24], [-6.05, 6.47, 22.52], [-6.05, 3.27, 23.24], [-6.05, 6.48, 24.44], [-4.54, 3.23, 24.64], [-4.54, 5.25, 24.63], [-4.54, 1.22, 24.59], [-6.05, 3.15, 25.79], [-3.03, 0.01, 6.92], [-3.02, 3.24, 8.33], [-1.52, 0.0, 8.07], [-1.51, 2.02, 8.12], [-1.51, 4.47, 8.11], [-3.03, 6.48, 9.48], [-3.03, 3.25, 10.24], [-3.03, 0.0, 11.45], [-1.51, 3.24, 11.53], [-1.51, 5.2, 11.49], [-1.51, 1.29, 11.49], [-3.03, 3.24, 12.78], [-3.03, 0.0, 13.47], [-3.03, 3.24, 14.75], [-1.51, 0.0, 14.75], [-1.51, 1.96, 14.75], [-1.51, 4.52, 14.75], [-3.03, 0.0, 16.03], [-3.03, 3.24, 16.71], [-3.03, 0.0, 17.99], [-1.51, 3.24, 17.99], [-1.51, 5.21, 17.99], [-1.51, 1.28, 17.99], [-3.03, 3.24, 19.27], [-3.03, 0.0, 19.95], [-3.03, 3.24, 21.28], [-1.51, 0.0, 21.22], [-1.52, 1.96, 21.24], [-1.51, 4.53, 21.25], [-3.03, 0.01, 22.51], [-3.03, 3.24, 23.24], [-3.03, 0.0, 24.44], [-1.51, 3.26, 24.64], [-1.52, 5.27, 24.56], [-1.51, 1.24, 24.65], [-3.02, 3.26, 25.78], [-0.0, 0.01, 6.92], [-15.13, 3.24, 8.33], [-13.62, 0.0, 8.07], [-13.62, 2.02, 8.12], [-13.62, 4.47, 8.11], [-0.0, 6.48, 9.48], [-0.0, 3.25, 10.24], [-15.13, 0.0, 11.45], [-13.62, 3.24, 11.53], [-13.62, 5.2, 11.49], [-13.62, 1.29, 11.49], [0.0, 3.24, 12.78], [0.0, 0.0, 13.47], [0.0, 3.24, 14.75], [-13.62, 0.0, 14.75], [-13.62, 1.96, 14.75], [-13.62, 4.52, 14.75], [0.0, 0.0, 16.03], [0.0, 3.24, 16.71], [0.0, 0.0, 17.99], [-13.62, 3.24, 17.99], [-13.62, 5.21, 17.99], [-13.62, 1.28, 17.99], [0.0, 3.24, 19.27], [0.0, 0.0, 19.95], [-0.0, 3.24, 21.28], [-13.62, 0.0, 21.22], [-13.62, 1.96, 21.23], [-13.62, 4.53, 21.25], [-0.0, 0.03, 22.52], [-15.13, 3.21, 23.24], [-15.13, 0.01, 24.44], [-13.62, 3.26, 24.64], [-13.62, 5.27, 24.55], [-13.62, 1.24, 24.67], [-0.0, 3.36, 25.78], [-5.8, 4.9, 49.05], [-7.69, 3.83, 47.89], [-7.69, 3.83, 45.45], [-5.8, 4.9, 44.29], [-7.7, 3.83, 41.01], [-5.8, 4.91, 39.85], [-5.8, 4.9, 37.42], [-7.7, 3.83, 36.26], [-5.8, 4.9, 32.99], [-7.7, 3.83, 31.82], [-7.7, 3.83, 29.37], [-5.81, 4.94, 28.24], [-9.59, 4.9, 49.05], [-11.48, 3.83, 47.89], [-11.48, 3.83, 45.45], [-9.58, 4.9, 44.29], [-11.48, 3.83, 41.01], [-9.59, 4.91, 39.85], [-9.59, 4.9, 37.42], [-11.48, 3.83, 36.26], [-9.59, 4.9, 32.99], [-11.48, 3.83, 31.82], [-11.48, 3.83, 29.37], [-9.59, 4.94, 28.24], [-7.69, 1.66, 49.05], [-9.59, 0.58, 47.89], [-9.58, 0.58, 45.45], [-7.69, 1.66, 44.29], [-9.59, 0.59, 41.01], [-7.7, 1.66, 39.85], [-7.7, 1.66, 37.42], [-9.59, 0.59, 36.26], [-7.7, 1.66, 32.99], [-9.59, 0.59, 31.85], [-9.59, 0.59, 29.43], [-7.7, 1.64, 28.26], [-13.37, 4.9, 49.05], [-0.13, 3.83, 47.89], [-0.13, 3.83, 45.45], [-13.37, 4.9, 44.29], [-0.13, 3.83, 41.01], [-13.37, 4.91, 39.85], [-13.37, 4.9, 37.42], [-0.13, 3.83, 36.26], [-13.37, 4.9, 32.99], [-0.13, 3.83, 31.82], [-0.13, 3.83, 29.37], [-13.37, 4.92, 28.24], [-11.48, 1.66, 49.05], [-13.37, 0.58, 47.89], [-13.37, 0.58, 45.45], [-11.48, 1.66, 44.29], [-13.37, 0.59, 41.01], [-11.48, 1.66, 39.85], [-11.48, 1.66, 37.42], [-13.37, 0.59, 36.26], [-11.48, 1.66, 32.99], [-13.37, 0.59, 31.85], [-13.37, 0.57, 29.43], [-11.48, 1.63, 28.26], [-2.02, 4.9, 49.05], [-3.91, 3.83, 47.89], [-3.91, 3.83, 45.45], [-2.02, 4.9, 44.29], [-3.91, 3.83, 41.01], [-2.02, 4.91, 39.85], [-2.02, 4.9, 37.42], [-3.91, 3.83, 36.26], [-2.02, 4.9, 32.99], [-3.91, 3.83, 31.82], [-3.91, 3.83, 29.37], [-2.02, 4.93, 28.24], [-0.13, 1.66, 49.05], [-2.02, 0.58, 47.89], [-2.02, 0.58, 45.45], [-0.13, 1.66, 44.29], [-2.02, 0.59, 41.01], [-0.13, 1.66, 39.85], [-0.13, 1.66, 37.42], [-2.02, 0.59, 36.26], [-0.13, 1.66, 32.99], [-2.02, 0.59, 31.85], [-2.02, 0.58, 29.43], [-0.13, 1.63, 28.27], [-3.91, 1.66, 49.05], [-5.8, 0.58, 47.89], [-5.8, 0.58, 45.45], [-3.91, 1.66, 44.29], [-5.8, 0.59, 41.01], [-3.91, 1.66, 39.85], [-3.91, 1.66, 37.42], [-5.8, 0.59, 36.26], [-3.91, 1.66, 32.99], [-5.81, 0.59, 31.85], [-5.81, 0.59, 29.44], [-3.92, 1.64, 28.26]], "largest_force_eV_per_A": 0.042}, "run_times": ["structure search with the learned potential PET-MAD and D3 (276 atoms): 472 s on 16 vCPUs (AMD EPYC).", "r²SCAN+rVV10 potentials and edges of a bulk crystal in our DFT code, 2 runs (6 to 8 atoms): 3 to 7 s each on 16 vCPUs (AMD EPYC, Intel Xeon).", "HSE06 band edges of a bulk crystal in our DFT code, 2 runs (6 to 8 atoms): 5 to 7 s each on 16 vCPUs (AMD EPYC, Intel Xeon).", "r²SCAN+rVV10 relaxation of a slab in our DFT code, 3 runs (96 to 276 atoms): 215 to 2,012 s each on 16 vCPUs (Intel Xeon).", "r²SCAN+rVV10 single point of a slab in our DFT code, 3 runs (96 to 276 atoms): 91 to 840 s each on 16 vCPUs (Intel Xeon)."]}